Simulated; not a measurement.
{"subject": "Diffusion of Si along the (20-21)[1-210] symmetric tilt boundary of Ru (hcp)", "series": ["Solutes and the host's own atoms diffusing along the (20-21)[1-210] symmetric tilt boundary of Ru (hcp), in which the moving element changes", "Diffusion of Si along grain boundaries of Ru (hcp), in which the boundary changes", "Diffusion of Si along the (20-21)[1-210] symmetric tilt boundary of metals, in which the host changes"], "method": "Plane-wave PAW r²SCAN, at a cutoff of 450 eV, with no spin–orbit coupling, zero-point energy, tunnelling or entropy. The periodic cell has 132 sites and one defect, 8.1 Å from its images. Its size is fixed, as are the atoms at its second boundary, 12.5 Å away. The perfect crystal's cell has 96 sites, and meshes that are about as dense. A learned potential proposed the defect's forms and the hops between them, some of several atoms at once, within about 4.5 Å of the boundary. An optimiser of ours then relaxed on r²SCAN's forces the forms that might be lowest, and the forms and saddles of the lowest routes, aiming at 0.03 eV/Å, on 5 k-points and with a Gaussian smearing of 0.25 eV. Those runs had no spin. It passed by those of the host's hops that the potential, corrected by the case's DFT results, put about 0.3 eV or more under their route's top. Hops in which atoms pass from site to site in a ring round the cell were left out. Each relaxed hop was traced from end to end, in steps that move no atom by more than about 1 Å, so a short one may have no points but its ends and its top. No frequencies were calculated. Each energy is a single point on 33 k-points, with a search for lower electronic states, extrapolated from a smearing of 0.15 eV. There the program solves a few k-points and interpolates to the rest, and the search's trials take a coarser mesh. The other methods are such single points on r²SCAN's deciding structures, on 33 k-points, scaled to their own volume of Ru: PBEsol (360 eV, lengths × 0.9954) and RPBE (360 eV, lengths × 1.0116). Lengths, charges and moments are r²SCAN's. A route is a chain of hops that carries Si on without end, at least partly along the named direction, and its migration barrier is its highest point over that defect's lowest form. A guest and its vacancy or extra atom travel together, within about half the cell's width, so routes on which they part are left out. Each activation energy counts from the lowest state in its own cell, so where the boundary binds the mover it can have a higher one than the crystal and still carry more. An activation energy adds the cost of forming that defect from the lowest state of Si in the same cell, with the host's atoms taken from or given to the perfect crystal.", "known_errors": "In random cases without a gap, a second search, twice as hard and on another potential, changed the easiest direction's value by 0.03 eV on average (2% of the mean value), and by over 0.1 eV in 4 of 32, and the other direction's by 0.02 eV on average (1% of the mean value), and by over 0.1 eV in 3 of 32. In tests, mostly of metals' grain boundaries, a new search in a cell of about twice the area changed the easiest direction's value by 0.15 eV on average (8% of the mean value), and by over 0.1 eV in 7 of 12, and the other direction's by 0.13 eV on average (6% of the mean value), and by over 0.1 eV in 3 of 11. One ordered boundary or interface at 0 K isn't a real one, which is more disordered and has many routes.", "lab_check": "This sort missed its lab check, of activation energies in metals. Differences between guests in one metal were off by 0.41 eV, or 148% of their measured size. Differences between metals' self-diffusion were off by 0.50 eV, or 54% of their measured size. Most guests' measurements are of the triple product, which includes segregation, and were compared with the route's top over the guest in the perfect crystal. The median of three of our higher-energy boundaries stood for a polycrystal. Each was taken in its easiest direction, though a real polycrystal needs the harder ones too.", "clean_boundary": {"method": "r²SCAN", "crystal": "hcp", "disorientation_deg": 30.73, "energy_J_m2": 1.03, "excess_volume_A": 0.12, "work_of_separation_J_m2": 5.5, "roomiest_hole_radius_A": 2.03, "roomiest_hole_radius_in_the_bulk_A": 1.89, "repeat_in_coincidence_cells": 1, "found_by": "A search of 1,447 trials on interatomic potentials, ranked by the learned PET-MAD, varied the grains' slide, the boundary's number of atoms and its repeat, at the crystal's composition. r²SCAN relaxed the lowest candidates, and this is the lowest of those that ended soundly, or the simplest that ties with it."}, "in_the_perfect_crystal": [{"defect": "Si on a site", "searched": {"PET-MAD": {"starts": 5, "forms": 1}, "r²SCAN": {"forms": 1}}, "forms": [{"form": "A", "Si": {"neighbours_A": {"Ru": [2.64, 2.64, 2.64, 2.64, 2.64, 2.64, 2.71, 2.71, 2.71, 2.71, 2.71, 2.72]}, "next_atom_beyond_those_A": 3.78, "Voronoi_volume_A3": 13.5, "from_the_nearest_Ru_site_A": 0.0, "Bader_charge_e": 0.35}, "over_the_lowest_form_eV": {"r²SCAN": 0.0}}], "lowest_form_over_the_lowest_state_of_Si_here_eV": {"r²SCAN": 0.0, "PBEsol": 0.0, "RPBE": 0.0}}, {"defect": "Si in place of Ru, with one Ru vacancy", "searched": {"PET-MAD": {"starts": 40, "forms": 11, "paths": 30}, "r²SCAN": {"forms": 4, "paths": 2, "further_tops_looked_at": 1}}, "forms": [{"form": "A", "Si": {"neighbours_A": {"Ru": [2.61, 2.61, 2.66, 2.66, 2.66, 2.66, 2.66, 2.7, 2.7, 2.73, 2.73]}, "next_atom_beyond_those_A": 3.77, "Voronoi_volume_A3": 14.5, "from_the_nearest_Ru_site_A": 0.02, "Bader_charge_e": 0.31}, "emptiest_Ru_site_before_it_was_emptied": {"neighbours_A": {"Ru": [2.64, 2.64, 2.64, 2.64, 2.64, 2.64, 2.7, 2.7, 2.7, 2.7, 2.7, 2.7]}, "next_atom_beyond_those_A": 3.78, "Voronoi_volume_A3": 13.5}, "nearest_atom_to_that_site_now_A": 2.6, "Si_to_that_A": 2.62, "over_the_lowest_form_eV": {"r²SCAN": 0.0}}, {"form": "B", "Si": {"neighbours_A": {"Ru": [2.63, 2.63, 2.63, 2.63, 2.64, 2.64, 2.66, 2.68, 2.73, 2.74, 2.75]}, "next_atom_beyond_those_A": 3.75, "Voronoi_volume_A3": 14.5, "from_the_nearest_Ru_site_A": 0.04, "Bader_charge_e": 0.3}, "emptiest_Ru_site_before_it_was_emptied": {"neighbours_A": {"Ru": [2.64, 2.64, 2.64, 2.64, 2.64, 2.64, 2.7, 2.7, 2.7, 2.7, 2.7, 2.7]}, "next_atom_beyond_those_A": 3.78, "Voronoi_volume_A3": 13.5}, "nearest_atom_to_that_site_now_A": 2.61, "Si_to_that_A": 2.71, "over_the_lowest_form_eV": {"r²SCAN": 0.09}}], "lowest_form_over_the_lowest_state_of_Si_here_eV": {"r²SCAN": 2.53, "PBEsol": 2.74, "RPBE": 2.38}, "main_hops": [{"hop": 1, "between_forms": ["A", "A"], "atoms_that_move_A": [["Si", 2.6]], "Si_at_the_top": {"neighbours_A": {"Ru": [2.37, 2.37, 2.37, 2.37]}, "next_atom_beyond_those_A": 2.99, "Voronoi_volume_A3": 16.8, "Bader_charge_e": 0.76}, "top_over_its_two_ends_eV": {"r²SCAN": [0.66, 0.66]}, "top_over_the_lowest_form_eV": {"r²SCAN": 0.66}}, {"hop": 2, "between_forms": ["A", "B"], "atoms_that_move_A": [["Ru", 2.58]], "Ru_at_the_top": {"neighbours_A": {"Si": [2.35], "Ru": [2.42, 2.5, 2.63, 2.79, 2.83]}, "next_atom_beyond_those_A": 3.06, "Voronoi_volume_A3": 17.2, "Bader_charge_e": -0.17}, "top_over_its_two_ends_eV": {"r²SCAN": [1.79, 1.7]}, "top_over_the_lowest_form_eV": {"r²SCAN": 1.79}}], "lowest_route_in_any_direction": {"hops_in_a_repeat": 6, "repeat_A": 4.26, "highest_hop": 2, "migration_barrier_eV": {"r²SCAN": 1.79, "PBEsol": 1.88, "RPBE": 1.64}}}, {"defect": "Si as an interstitial, or on a site beside an interstitial Ru atom", "not_calculated": "The learned potential put this defect's forms, and any routes that it found, over 1 eV above another's."}], "at_the_boundary": [{"defect": "Si on a site", "searched": {"PET-MAD": {"starts": 25, "forms": 9}, "r²SCAN": {"forms": 1}}, "forms": [{"form": "A", "Si": {"height_A": 1.37, "neighbours_A": {"Ru": [2.4, 2.49, 2.49, 2.51, 2.52, 2.63, 2.63, 2.75, 2.75, 2.76]}, "next_atom_beyond_those_A": 3.5, "Voronoi_volume_A3": 13.3, "from_the_nearest_Ru_site_A": 0.2, "Bader_charge_e": 0.47}, "over_the_lowest_form_eV": {"r²SCAN": 0.0}}], "lowest_form_over_the_lowest_state_of_Si_here_eV": {"r²SCAN": 0.0, "PBEsol": 0.0, "RPBE": 0.0}}, {"defect": "Si in place of Ru, with one Ru vacancy", "searched": {"PET-MAD": {"starts": 198, "forms": 175, "paths": 318}, "r²SCAN": {"forms": 16, "paths": 14, "further_tops_looked_at": 7}}, "forms": [{"form": "A", "Si": {"height_A": 1.37, "neighbours_A": {"Ru": [2.37, 2.48, 2.49, 2.51, 2.51, 2.63, 2.65, 2.7, 2.82]}, "next_atom_beyond_those_A": 3.49, "Voronoi_volume_A3": 14.1, "from_the_nearest_Ru_site_A": 0.21, "Bader_charge_e": 0.5}, "emptiest_Ru_site_before_it_was_emptied": {"height_A": 1.18, "neighbours_A": {"Ru": [2.35, 2.59, 2.59, 2.62, 2.62, 2.66, 2.66, 2.7, 2.7, 2.73]}, "next_atom_beyond_those_A": 3.58, "Voronoi_volume_A3": 13.9}, "nearest_atom_to_that_site_now_A": 2.13, "Si_to_that_A": 2.69, "over_the_lowest_form_eV": {"r²SCAN": 0.0}}, {"form": "B", "Si": {"height_A": 0.92, "neighbours_A": {"Ru": [2.3, 2.38, 2.38, 2.45, 2.56, 2.71, 2.71]}, "next_atom_beyond_those_A": 3.44, "Voronoi_volume_A3": 15.3, "from_the_nearest_Ru_site_A": 1.4, "Bader_charge_e": 0.77}, "emptiest_Ru_site_before_it_was_emptied": {"height_A": 1.18, "neighbours_A": {"Ru": [2.35, 2.59, 2.59, 2.62, 2.62, 2.66, 2.66, 2.7, 2.7, 2.73]}, "next_atom_beyond_those_A": 3.58, "Voronoi_volume_A3": 13.9}, "nearest_atom_to_that_site_now_A": 1.4, "Si_to_that_A": 1.4, "over_the_lowest_form_eV": {"r²SCAN": 0.14}}, {"form": "C", "Si": {"height_A": 1.37, "neighbours_A": {"Ru": [2.38, 2.48, 2.49, 2.5, 2.51, 2.62, 2.72, 2.75, 2.76]}, "next_atom_beyond_those_A": 3.48, "Voronoi_volume_A3": 14.4, "from_the_nearest_Ru_site_A": 0.2, "Bader_charge_e": 0.46}, "emptiest_Ru_site_before_it_was_emptied": {"height_A": 1.33, "neighbours_A": {"Ru": [2.62, 2.62, 2.63, 2.64, 2.65, 2.65, 2.66, 2.66, 2.66, 2.7, 2.7]}, "next_atom_beyond_those_A": 3.62, "Voronoi_volume_A3": 13.9}, "nearest_atom_to_that_site_now_A": 2.58, "Si_to_that_A": 2.67, "over_the_lowest_form_eV": {"r²SCAN": 0.37}}, {"form": "D", "Si": {"height_A": 0.01, "neighbours_A": {"Ru": [2.56, 2.57, 2.59, 2.6, 2.62, 2.63, 2.64, 2.69, 2.69, 2.77, 2.81]}, "next_atom_beyond_those_A": 3.63, "Voronoi_volume_A3": 14.0, "from_the_nearest_Ru_site_A": 0.09, "Bader_charge_e": 0.34}, "emptiest_Ru_site_before_it_was_emptied": {"height_A": 1.33, "neighbours_A": {"Ru": [2.62, 2.62, 2.63, 2.64, 2.65, 2.65, 2.66, 2.66, 2.66, 2.7, 2.7]}, "next_atom_beyond_those_A": 3.62, "Voronoi_volume_A3": 13.9}, "nearest_atom_to_that_site_now_A": 2.56, "Si_to_that_A": 2.73, "over_the_lowest_form_eV": {"r²SCAN": 0.64}}, {"form": "E", "Si": {"height_A": 0.01, "neighbours_A": {"Ru": [2.56, 2.58, 2.62, 2.64, 2.65, 2.66, 2.66, 2.67, 2.68, 2.72, 2.82]}, "next_atom_beyond_those_A": 3.63, "Voronoi_volume_A3": 14.4, "from_the_nearest_Ru_site_A": 0.07, "Bader_charge_e": 0.31}, "emptiest_Ru_site_before_it_was_emptied": {"height_A": 2.2, "neighbours_A": {"Ru": [2.63, 2.63, 2.64, 2.64, 2.64, 2.66, 2.66, 2.7, 2.7, 2.72, 2.72, 2.75]}, "next_atom_beyond_those_A": 3.77, "Voronoi_volume_A3": 13.5}, "nearest_atom_to_that_site_now_A": 2.58, "Si_to_that_A": 2.62, "over_the_lowest_form_eV": {"r²SCAN": 1.03}}, {"form": "F", "Si": {"height_A": 2.19, "neighbours_A": {"Ru": [2.59, 2.59, 2.6, 2.64, 2.65, 2.65, 2.7, 2.72, 2.73, 2.75, 2.77]}, "next_atom_beyond_those_A": 3.76, "Voronoi_volume_A3": 14.5, "from_the_nearest_Ru_site_A": 0.04, "Bader_charge_e": 0.3}, "emptiest_Ru_site_before_it_was_emptied": {"height_A": 0.0, "neighbours_A": {"Ru": [2.64, 2.64, 2.66, 2.66, 2.66, 2.66, 2.66, 2.66, 2.66, 2.66, 2.7, 2.7]}, "next_atom_beyond_those_A": 3.72, "Voronoi_volume_A3": 13.4}, "nearest_atom_to_that_site_now_A": 2.58, "Si_to_that_A": 2.67, "over_the_lowest_form_eV": {"r²SCAN": 1.17}}], "lowest_form_over_the_lowest_state_of_Si_here_eV": {"r²SCAN": 1.68, "PBEsol": 1.78, "RPBE": 1.55}, "main_hops": [{"hop": 1, "between_forms": ["A", "B"], "atoms_that_move_A": [["Si", 1.41]], "Si_at_the_top": {"height_A": 1.1, "neighbours_A": {"Ru": [2.31, 2.34, 2.45, 2.46, 2.65, 2.8]}, "next_atom_beyond_those_A": 2.98, "Voronoi_volume_A3": 15.2, "Bader_charge_e": 0.68}, "top_over_its_two_ends_eV": {"r²SCAN": [0.32, 0.19]}, "top_over_the_lowest_form_eV": {"r²SCAN": 0.32}}, {"hop": 2, "between_forms": ["C", "C"], "atoms_that_move_A": [["Ru", 2.6]], "Ru_at_the_top": {"height_A": 1.19, "neighbours_A": {"Si": [2.37], "Ru": [2.5, 2.56, 2.8, 2.81, 2.86, 2.87, 2.97, 3.04, 3.05]}, "next_atom_beyond_those_A": 3.36, "Voronoi_volume_A3": 17.3, "Bader_charge_e": -0.09}, "top_over_its_two_ends_eV": {"r²SCAN": [0.84, 0.84]}, "top_over_the_lowest_form_eV": {"r²SCAN": 1.21}}, {"hop": 3, "between_forms": ["E", "F"], "atoms_that_move_A": [["Si", 2.63]], "Si_at_the_top": {"height_A": 1.23, "neighbours_A": {"Ru": [2.33, 2.38, 2.44, 2.5, 2.66, 2.86, 2.89, 3.03]}, "next_atom_beyond_those_A": 3.34, "Voronoi_volume_A3": 16.4, "Bader_charge_e": 0.7}, "top_over_its_two_ends_eV": {"r²SCAN": [0.62, 0.48]}, "top_over_the_lowest_form_eV": {"r²SCAN": 1.65}}, {"hop": 4, "between_forms": ["one that isn't listed", "one that isn't listed"], "atoms_that_move_A": [["Ru", 2.62]], "Ru_at_the_top": {"height_A": 1.93, "neighbours_A": {"Si": [2.39], "Ru": [2.46, 2.56, 2.71, 2.71, 2.76, 2.86]}, "next_atom_beyond_those_A": 3.18, "Voronoi_volume_A3": 17.1, "Bader_charge_e": -0.13}, "top_over_the_lowest_form_eV": {"r²SCAN": 2.35}}, {"hop": 5, "between_forms": ["E", "D"], "atoms_that_move_A": [["Ru", 2.53]], "Ru_at_the_top": {"height_A": 1.57, "neighbours_A": {"Si": [2.33], "Ru": [2.44, 2.48, 2.61, 2.79, 2.84]}, "next_atom_beyond_those_A": 3.03, "Voronoi_volume_A3": 17.2, "Bader_charge_e": -0.22}, "top_over_its_two_ends_eV": {"r²SCAN": [1.39, 1.77]}, "top_over_the_lowest_form_eV": {"r²SCAN": 2.42}}, {"hop": 6, "between_forms": ["F", "one that isn't listed"], "atoms_that_move_A": [["Ru", 2.59]], "Ru_at_the_top": {"height_A": 0.19, "neighbours_A": {"Si": [2.4], "Ru": [2.44, 2.6, 2.61, 2.77, 2.88]}, "next_atom_beyond_those_A": 3.03, "Voronoi_volume_A3": 17.8, "Bader_charge_e": -0.13}, "top_over_the_lowest_form_eV": {"r²SCAN": 2.42}}], "lowest_route_along_[1-210]": {"hops_in_a_repeat": 5, "repeat_A": {"[1-210]": 2.7, "[10-1-4]": 0.0}, "highest_hop": 2, "migration_barrier_eV": {"r²SCAN": 1.21, "PBEsol": 1.37, "RPBE": 1.15}}, "lowest_route_along_[10-1-4]": {"hops_in_a_repeat": 14, "repeat_A": {"[1-210]": 1.35, "[10-1-4]": 8.84}, "highest_hop": 6, "migration_barrier_eV": {"r²SCAN": 2.42, "PBEsol": 2.65, "RPBE": 2.31}}}, {"defect": "Si as an interstitial, or on a site beside an interstitial Ru atom", "not_calculated": "The learned potential put this defect's forms, and any routes that it found, over 1 eV above another's."}], "result": {"in the perfect crystal": {"carried_in_r²SCAN_by": "Si in place of Ru, with one Ru vacancy", "activation_energy_eV": {"r²SCAN": 4.32, "PBEsol": 4.62, "RPBE": 4.01}}, "along [1-210]": {"carried_in_r²SCAN_by": "Si in place of Ru, with one Ru vacancy", "activation_energy_eV": {"r²SCAN": 2.89, "PBEsol": 3.15, "RPBE": 2.7}}, "along [10-1-4]": {"carried_in_r²SCAN_by": "Si in place of Ru, with one Ru vacancy", "activation_energy_eV": {"r²SCAN": 4.1, "PBEsol": 4.44, "RPBE": 3.85}}, "segregation_energy_eV_negative_if_bound": {"r²SCAN": -0.66, "PBEsol": -0.68, "RPBE": -0.64}, "easiest_top_over_the_lowest_state_in_the_perfect_crystal_eV": {"r²SCAN": 2.23, "PBEsol": 2.47, "RPBE": 2.05}, "easiest_direction_less_the_perfect_crystal_eV": {"r²SCAN": -1.43, "PBEsol": -1.47, "RPBE": -1.32}, "agreement": "The methods agree on the sign. In r²SCAN, PBEsol and RPBE the activation energy is lower along the boundary. They span 0.15 eV, or 10% of the largest.", "with_the_segregation_energy_counted": {"about": "That difference plus the segregation energy is the change in the activation energy of the flux of Si, while it's dilute and in equilibrium with the perfect crystal. A strongly bound one soon fills its sites, and then gains less.", "easiest_direction_less_the_perfect_crystal_eV": {"r²SCAN": -2.09, "PBEsol": -2.15, "RPBE": -1.96}, "agreement": "The methods agree on the sign. In r²SCAN, PBEsol and RPBE that flux has a lower activation energy along the boundary. They span 0.19 eV, or 9% of the largest."}, "log10_rates": {"about": "The common logarithm of (kT/h) exp(−E/kT), per second, with that activation energy as E. The prefactor is assumed, and entropies and correlation are left out, so it may be off by a few powers of ten.", "at_100_C": {"easiest direction": {"r²SCAN": -26.1, "PBEsol": -29.7, "RPBE": -23.6, "spread": 6.1}, "perfect crystal": {"r²SCAN": -45.5, "PBEsol": -49.5, "RPBE": -41.3, "spread": 8.2}}, "at_400_C": {"easiest direction": {"r²SCAN": -8.5, "PBEsol": -10.4, "RPBE": -7.1, "spread": 3.3}, "perfect crystal": {"r²SCAN": -19.2, "PBEsol": -21.4, "RPBE": -16.9, "spread": 4.5}}}}, "structures": {"of": "Si in place of Ru, with one Ru vacancy, at the boundary, relaxed in r²SCAN", "cell_A": [[8.1123, 0.0, 0.0], [-4.0562, 8.8405, 0.0], [0.0, 0.0, 25.0707]], "boundary_at_z_A": 12.54, "symbols": "Ru Ru Ru Ru Ru Ru Ru Ru Ru Ru Ru Ru Ru Ru Ru Ru Ru Ru Ru Ru Ru Ru Ru Ru Ru Ru Ru Ru Ru Ru Ru Ru Ru Ru Ru Ru Ru Ru Ru Ru Ru Ru Ru Ru Ru Ru Ru Ru Ru Ru Ru Ru Ru Ru Ru Ru Ru Ru Ru Ru Ru Ru Ru Ru Ru Ru Ru Ru Ru Ru Ru Ru Ru Ru Ru Ru Ru Ru Ru Ru Ru Ru Ru Ru Ru Ru Ru Ru Ru Ru Ru Ru Ru Ru Ru Ru Ru Ru Ru Ru Ru Ru Ru Ru Ru Ru Ru Ru Ru Ru Ru Ru Ru Ru Ru Ru Ru Ru Ru Ru Ru Ru Ru Ru Ru Ru Ru Ru Ru Ru Si", "lowest_form_A": [[1.35, 8.22, 0.0], [1.35, 1.65, 0.0], [1.35, 4.11, 1.18], [0.0, 6.35, 1.33], [0.0, 6.35, 23.74], [1.35, 4.11, 23.9], [4.06, 8.22, 0.0], [4.06, 1.65, 0.0], [4.06, 4.11, 1.18], [2.7, 6.35, 1.33], [2.7, 6.35, 23.74], [4.06, 4.11, 23.9], [6.76, 8.22, 0.0], [6.76, 1.65, 0.0], [6.76, 4.11, 1.18], [5.41, 6.35, 1.33], [5.41, 6.35, 23.74], [6.76, 4.11, 23.9], [1.35, 0.01, 2.21], [-0.0, 2.26, 2.38], [-0.0, 4.72, 3.4], [1.35, 7.01, 3.53], [-0.0, 0.63, 4.5], [1.35, 2.88, 4.68], [1.34, 5.37, 5.63], [-0.0, 7.63, 5.82], [1.34, 1.25, 6.75], [0.01, 3.52, 6.96], [-0.0, 6.01, 7.89], [1.35, 8.26, 8.09], [-0.0, 1.89, 9.05], [1.36, 4.16, 9.18], [1.38, 6.65, 10.18], [0.0, 8.86, 10.36], [1.37, 2.55, 11.28], [0.0, 0.63, 12.54], [0.01, 7.15, 12.51], [0.0, 4.63, 13.54], [1.36, 2.43, 13.88], [0.01, 8.77, 14.72], [1.36, 6.52, 14.8], [1.37, 4.1, 15.83], [0.0, 1.81, 16.05], [1.36, 8.19, 16.98], [0.01, 5.94, 17.16], [0.01, 3.46, 18.13], [1.36, 1.2, 18.32], [0.0, 7.58, 19.25], [1.35, 5.33, 19.43], [1.36, 2.85, 20.39], [0.0, 0.59, 20.58], [1.35, 6.98, 21.54], [0.0, 4.7, 21.67], [0.0, 2.24, 22.69], [1.35, -0.0, 22.86], [4.05, 0.01, 2.21], [2.7, 2.25, 2.38], [2.7, 4.72, 3.4], [4.05, 7.01, 3.53], [2.7, 0.63, 4.5], [4.06, 2.88, 4.68], [4.05, 5.37, 5.63], [2.7, 7.63, 5.82], [4.05, 1.25, 6.76], [2.7, 3.52, 6.94], [2.7, 6.0, 7.9], [4.06, 8.26, 8.08], [2.7, 1.89, 9.05], [4.03, 4.16, 9.18], [4.03, 6.63, 10.2], [2.71, 8.88, 10.36], [4.02, 2.53, 11.25], [2.71, 0.6, 12.54], [2.71, 7.18, 12.51], [2.73, 4.64, 13.49], [4.06, 2.44, 13.87], [2.7, 8.78, 14.72], [4.04, 6.53, 14.84], [4.04, 4.1, 15.86], [2.71, 1.81, 16.05], [4.06, 8.19, 16.99], [2.71, 5.94, 17.16], [2.7, 3.46, 18.12], [4.06, 1.2, 18.32], [2.71, 7.59, 19.25], [4.05, 5.33, 19.43], [4.06, 2.85, 20.39], [2.71, 0.59, 20.58], [4.06, 6.98, 21.54], [2.7, 4.7, 21.67], [2.7, 2.24, 22.7], [4.06, -0.0, 22.86], [6.76, 0.01, 2.21], [5.41, 2.25, 2.38], [5.41, 4.72, 3.4], [6.76, 7.01, 3.53], [5.4, 0.63, 4.5], [6.76, 2.88, 4.68], [6.75, 5.37, 5.64], [5.4, 7.63, 5.82], [6.75, 1.25, 6.76], [5.39, 3.52, 6.97], [5.4, 6.01, 7.89], [6.76, 8.26, 8.07], [5.4, 1.89, 9.06], [6.76, 4.16, 9.17], [6.74, 6.64, 10.18], [5.4, 8.88, 10.35], [6.77, 2.53, 11.25], [5.32, 4.77, 11.35], [5.4, 0.64, 12.54], [5.4, 7.2, 12.52], [5.41, 4.68, 13.68], [6.76, 2.44, 13.89], [5.41, 8.76, 14.74], [6.78, 6.52, 14.85], [6.77, 4.1, 15.89], [5.41, 1.82, 16.05], [6.77, 8.18, 16.99], [5.41, 5.94, 17.16], [5.41, 3.47, 18.12], [6.76, 1.2, 18.32], [5.41, 7.59, 19.25], [6.76, 5.33, 19.43], [6.76, 2.85, 20.39], [5.41, 0.6, 20.58], [6.76, 6.98, 21.54], [5.41, 4.7, 21.67], [5.41, 2.24, 22.69], [6.76, -0.0, 22.86], [0.02, 4.8, 11.17]], "top_of_the_easiest_route_A": [[1.35, 8.22, 0.0], [1.35, 1.65, 0.0], [1.35, 4.11, 1.18], [0.0, 6.35, 1.33], [0.0, 6.35, 23.74], [1.35, 4.11, 23.9], [4.06, 8.22, 0.0], [4.06, 1.65, 0.0], [4.06, 4.11, 1.18], [2.7, 6.35, 1.33], [2.7, 6.35, 23.74], [4.06, 4.11, 23.9], [6.76, 8.22, 0.0], [6.76, 1.65, 0.0], [6.76, 4.11, 1.18], [5.41, 6.35, 1.33], [5.41, 6.35, 23.74], [6.76, 4.11, 23.9], [1.35, 0.01, 2.21], [0.0, 2.25, 2.37], [-0.0, 4.72, 3.39], [1.35, 7.0, 3.53], [-0.0, 0.62, 4.49], [1.35, 2.87, 4.67], [1.35, 5.37, 5.63], [0.0, 7.63, 5.83], [1.34, 1.24, 6.74], [-0.0, 3.51, 6.9], [-0.0, 5.97, 7.91], [1.36, 8.24, 8.06], [-0.0, 1.86, 8.93], [1.33, 4.1, 9.23], [1.4, 6.69, 10.17], [-0.0, 8.87, 10.34], [0.0, 0.54, 12.59], [-0.0, 7.22, 12.56], [0.0, 4.65, 13.58], [1.34, 2.45, 13.79], [0.0, 8.82, 14.74], [1.34, 6.56, 14.87], [1.35, 4.1, 15.86], [0.0, 1.84, 16.02], [1.35, 8.2, 17.0], [-0.0, 5.94, 17.17], [0.0, 3.47, 18.13], [1.35, 1.21, 18.32], [0.0, 7.6, 19.26], [1.35, 5.34, 19.44], [1.35, 2.85, 20.4], [-0.0, 0.6, 20.58], [1.35, 6.99, 21.54], [-0.0, 4.71, 21.68], [-0.0, 2.24, 22.7], [1.35, 0.0, 22.86], [4.05, 0.01, 2.21], [2.7, 2.25, 2.37], [2.7, 4.72, 3.4], [4.06, 7.0, 3.52], [2.7, 0.62, 4.49], [4.06, 2.87, 4.68], [4.05, 5.36, 5.63], [2.71, 7.62, 5.82], [4.05, 1.25, 6.78], [2.69, 3.51, 6.94], [2.69, 5.99, 7.9], [4.06, 8.22, 8.08], [2.71, 1.86, 9.01], [4.05, 4.12, 9.17], [4.05, 6.6, 10.24], [2.74, 8.97, 10.38], [4.04, 2.47, 11.19], [2.71, 4.73, 11.34], [2.72, 0.63, 12.53], [2.69, 7.18, 12.54], [2.73, 4.7, 13.7], [4.05, 2.45, 13.86], [2.7, 8.8, 14.74], [4.06, 6.56, 14.91], [4.06, 4.1, 15.91], [2.7, 1.83, 16.05], [4.06, 8.21, 17.0], [2.7, 5.96, 17.18], [2.7, 3.48, 18.14], [4.06, 1.22, 18.32], [2.7, 7.6, 19.26], [4.05, 5.34, 19.44], [4.06, 2.85, 20.4], [2.7, 0.6, 20.58], [4.06, 6.99, 21.54], [2.7, 4.71, 21.68], [2.7, 2.24, 22.69], [4.05, -0.0, 22.86], [6.76, 0.01, 2.21], [5.41, 2.25, 2.37], [5.41, 4.72, 3.4], [6.76, 7.0, 3.53], [5.4, 0.62, 4.49], [6.76, 2.87, 4.67], [6.76, 5.37, 5.63], [5.41, 7.62, 5.82], [6.76, 1.24, 6.74], [5.42, 3.51, 6.94], [5.42, 5.99, 7.9], [6.75, 8.24, 8.06], [5.39, 1.86, 9.02], [6.78, 4.1, 9.22], [6.71, 6.69, 10.16], [5.38, 8.97, 10.38], [8.09, 2.7, 11.34], [5.4, 4.72, 11.34], [5.39, 0.63, 12.52], [5.42, 7.17, 12.54], [5.38, 4.7, 13.7], [6.77, 2.45, 13.8], [5.42, 8.8, 14.74], [6.77, 6.56, 14.87], [6.76, 4.1, 15.86], [5.41, 1.83, 16.05], [6.76, 8.2, 17.0], [5.41, 5.95, 17.18], [5.42, 3.48, 18.14], [6.76, 1.21, 18.32], [5.41, 7.6, 19.26], [6.76, 5.34, 19.44], [6.76, 2.85, 20.4], [5.41, 0.6, 20.58], [6.76, 6.98, 21.54], [5.41, 4.71, 21.67], [5.41, 2.24, 22.7], [6.76, -0.0, 22.86], [-0.0, 5.07, 11.21]]}, "run_times": ["search for forms and paths on the learned potential PET-MAD, 14 runs (95 to 132 atoms): 2 to 2,188 s each on 8 vCPUs (AMD EPYC, Intel Xeon).", "search for forms and paths on the learned potential PET-MAD, 2 runs (131 to 133 atoms): 1,077 to 5,687 s each on 16 vCPUs (AMD EPYC).", "force constants on the learned potential PET-MAD, from which DFT's optimiser starts, 11 runs (131 to 132 atoms): 35 to 198 s each on 8 vCPUs (AMD EPYC, Intel Xeon).", "r²SCAN relaxations of forms, paths and saddles in the DFT code, 13 runs (131 to 132 atoms): 11 to 106 s each on one H100.", "r²SCAN single point, with a search for lower electronic states, in the DFT code, 13 runs (131 to 132 atoms): 45 to 70 s each on one H100.", "PBEsol stresses of the perfect crystal, for its lattice, in the DFT code (2 atoms): 13 s on 16 vCPUs (AMD EPYC).", "PBEsol single point, with a search for lower electronic states, in the DFT code, 5 runs (131 to 132 atoms): 22 to 25 s each on one H100.", "RPBE stresses of the perfect crystal, for its lattice, in the DFT code (2 atoms): 13 s on 16 vCPUs (AMD EPYC).", "RPBE single point, with a search for lower electronic states, in the DFT code, 5 runs (131 to 132 atoms): 22 to 31 s each on one H100.", "r²SCAN single point, with a search for lower electronic states, in the DFT code (132 atoms): 42 s on one H200.", "PBEsol single point, with a search for lower electronic states, in the DFT code (132 atoms): 19 s on one H200.", "RPBE single point, with a search for lower electronic states, in the DFT code (132 atoms): 22 s on one H200.", "r²SCAN relaxations of forms, paths and saddles in the DFT code, 6 runs (95 to 96 atoms): 190 to 654 s each on 8 vCPUs (AMD EPYC 9755, Intel Xeon 6975P-C).", "r²SCAN single point, with a search for lower electronic states, in the DFT code, 6 runs (95 to 96 atoms): 676 to 1,198 s each on 8 vCPUs (AMD EPYC, AMD EPYC 9755, Intel Xeon 6975P-C).", "PBEsol single point, with a search for lower electronic states, in the DFT code, 4 runs (95 to 96 atoms): 238 to 404 s each on 8 vCPUs (AMD EPYC, AMD EPYC 9755).", "RPBE single point, with a search for lower electronic states, in the DFT code, 4 runs (95 to 96 atoms): 251 to 828 s each on 8 vCPUs (AMD EPYC, AMD EPYC 9755, Intel Xeon Platinum 8488C)."]}